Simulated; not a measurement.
{"material": "Cmc2₁ Si₂N₂O(110) on Pm-3m K₃OI(110)", "family": "junctions of semiconductors and insulators", "design": {"substrate": "K3OI", "film": "Si2N2O", "fit": 1}, "method": "One abrupt interface between two stoichiometric slabs in vacuum, at 0 K, with the film strained to the substrate. Indices are on the axes of each space group's standard setting. Each crystal was relaxed beforehand in r²SCAN+rVV10 in VASP. The learned potential PET-MAD ranked its faces and endings, and with D3 chose the arrangement, and but for magnetic metals and some other magnets set the film's thinning and inner displacements and each slab's far face, which DFT holds as they are. r²SCAN+rVV10 in our DFT code (PAW, 480 eV, dipole correction) relaxed up to 6 Å on each side of the interface, and the same atoms of each slab alone, for up to three pairs of endings. The values are those of the pair with the highest work of separation less the cost of its two cuts, which is the potential's less what the bare slabs gain in DFT. Band edges are those of the unstrained bulk crystals in HSE06, plus any spin–orbit shift from r²SCAN in VASP, lined up by the atoms' potentials in each slab's middle, and followed to the interface along any field there.", "check_against_measurements": {"summary": "The valence offsets were compared with published measurements on 103 pairs, whatever face was measured, and the conduction offsets on 40, many of them derived from measured gaps. They were 0.91 and 0.93 eV off (root mean square). Half of the valence offsets were within 0.38 eV, but 19 missed by over 1 eV, and the worst by 3.9 eV. Sorted afterwards, those with a face that is said to be made neutral by a partly filled plane, or with a warning of a field, did no better than predicting no change, and those with a gap of over 6 eV were about 1.2 eV off. The work and the dipole are unchecked. About a fifth of the library was added after this comparison: most of its magnets, ordered alloys and semimetals, every crystal of over 24 atoms, and those with Pr, Nd or a noble gas.", "properties": {"valence offset": {"bar": "missed, with a mean error in a change of 0.92 eV, against a bar of 0.35 and 1.76 for predicting no change", "least_change_taken_as_resolved": "0.95 eV"}, "conduction offset": {"bar": "missed, with a mean error in a change of 0.70 eV, against a bar of 0.35 and 1.42 for predicting no change", "least_change_taken_as_resolved": "0.95 eV"}}}, "warnings": ["Nothing tests how far the two crystals would react in time, or whether this interface could be grown. Other faces, endings or oxygen contents can give very different values."], "caution": "Some of these results are doubtful; see the notes after them.", "substrate": {"formula": "K3OI", "space_group": "Pm-3m", "lattice_lengths_A": [5.258, 5.258, 5.258], "face": "(110)", "cells_in_the_ending": 1, "outer_planes_before_relaxing": "K, KOI at 1.9 Å (the cut goes through a plane of K₂, and leaves it partly filled, with K)", "on_the_relaxed_bare_face": "each element's outermost atom lies at a depth of 0.0 Å for K, 1.5 Å for I and 1.6 Å for O", "hse06_gap_eV": 2.36, "r2scan_rvv10_gap_without_spin_orbit_coupling_eV": 1.57, "spin_orbit_coupling_included": true, "bare_ionisation_energy_eV": 2.09, "bare_electron_affinity_eV": -0.27}, "film": {"formula": "Si2N2O", "space_group": "Cmc2_1", "lattice_lengths_A": [8.874, 5.489, 4.849], "face": "(110)", "cells_in_the_ending": 1, "outer_planes_before_relaxing": "SiN, O at 0.6 Å, N at 1.2 Å, Si₂ at 1.6 Å", "on_the_relaxed_bare_face": "each element's outermost atom lies at a depth of 0.0 Å for N, 0.4 Å for Si and 0.5 Å for O", "note": "The lattice lengths are the unstrained crystal's, and the bare levels the strained film's.", "hse06_gap_eV": 6.65, "r2scan_rvv10_gap_without_spin_orbit_coupling_eV": 5.54, "spin_orbit_coupling_included": false, "bare_ionisation_energy_eV": 7.9, "bare_electron_affinity_eV": 1.25}, "fit": "3 cells of Si₂N₂O(110) on 2 of K₃OI(110), with [1-10] along [001], in 78.2 Å² and 170 atoms; the film is strained by +2.2% and +0.8% in the plane and −0.9% along its normal", "values": {"valence_offset_eV": -2.35, "conduction_offset_eV": 1.94, "work_of_separation_J_per_m2": 1.47, "shortest_distance_across_A": 1.58, "interface_dipole_eV": 3.47, "alignment": "straddling (type I), with the lower conduction edge in K₃OI and the higher valence edge in K₃OI"}, "standard_errors": {}, "definitions": {"valence_offset_eV": "The film's valence edge less the substrate's.", "conduction_offset_eV": "The film's conduction edge less the substrate's.", "work_of_separation_J_per_m2": "The energy to part the interface into two relaxed slabs, with the film still strained.", "shortest_distance_across_A": "The shortest distance between an atom of the substrate and one of the film.", "interface_dipole_eV": "How far joining raises the film's levels against the substrate's, from where a common vacuum level puts them."}, "search": ["the learned potential PET-MAD, with D3's dispersion, relaxed 32 placings, and has a work of separation of 0.65 J/m² for this one", "K₃OI ends, before relaxing and in one cell of its face, in K, KOI at 1.9 Å (the cut goes through a plane of K₂, and leaves it partly filled, with K)", "Si₂N₂O ends, before relaxing and in one cell of its face, in SiN, O at 0.6 Å, N at 1.2 Å, Si₂ at 1.6 Å"], "other_endings": [], "bonding": "shortest distance across 1.58 Å (Si–O, the film's atom first); contacts within 1.17 times their covalent radii and 0.7 Å of both atoms' shortest: Si–O 1.3 per nm² at 1.58 Å, O–K 6.4 per nm² at 2.71–3.08 Å, Si–I 1.3 per nm² at 2.71 Å, N–K 9.0 per nm² at 2.82–3.08 Å, Si–K 5.1 per nm² at 3.25–3.39 Å", "structure": {"cell_A": [[5.258, 0.0, 0.0], [0.0, 14.872, 0.0], [0.0, 0.0, 50.4]], "symbols": "K K O I K K K O I K K K O I K K K O I K K K O I K K K O I K K K O I K K K O I K K K O I K K K O I K N Si O N Si Si N O Si N N Si O N Si Si N O Si N N Si O N Si Si N O Si N N Si O N Si Si N O Si N N Si O N Si Si N O Si N N Si O N Si Si N O Si N N Si O N Si Si N O Si N N Si O N Si Si N O Si N N Si O N Si Si N O Si N N Si O N Si Si N O Si N N Si O N Si Si N O Si N N Si O N Si Si N O Si N", "substrate_atoms": 50, "positions_from_the_learned_potential_A": [[2.63, 5.53, 6.95], [0.0, 3.36, 8.51], [2.62, 3.78, 8.57], [0.0, 14.63, 8.53], [2.62, 1.71, 10.2], [2.63, 5.49, 10.5], [0.0, 0.0, 12.22], [2.63, 0.0, 12.22], [0.0, 3.72, 12.22], [2.63, 5.58, 14.08], [2.63, 1.86, 14.08], [0.0, 3.72, 15.94], [2.63, 3.72, 15.94], [0.0, 0.0, 15.94], [2.63, 1.86, 17.8], [2.63, 5.58, 17.8], [0.01, 14.87, 19.58], [2.64, 14.86, 19.51], [5.26, 3.77, 19.57], [2.6, 5.58, 21.59], [2.63, 1.7, 21.51], [0.01, 3.47, 23.34], [2.64, 3.63, 23.08], [0.01, 14.77, 23.0], [2.64, 4.15, 25.44], [2.63, 12.96, 6.95], [0.0, 10.8, 8.51], [2.62, 11.21, 8.57], [0.0, 7.2, 8.53], [2.62, 9.15, 10.2], [2.63, 12.92, 10.5], [0.0, 7.44, 12.22], [2.63, 7.44, 12.22], [0.0, 11.15, 12.22], [2.63, 13.01, 14.08], [2.63, 9.3, 14.08], [0.0, 11.15, 15.94], [2.63, 11.15, 15.94], [0.0, 7.44, 15.94], [2.63, 9.3, 17.8], [2.63, 13.01, 17.8], [0.0, 7.45, 19.64], [2.63, 7.48, 19.74], [0.02, 11.08, 19.64], [2.66, 12.96, 21.39], [2.67, 9.28, 21.83], [0.09, 10.91, 23.67], [2.69, 11.36, 23.34], [5.06, 7.12, 24.09], [2.63, 13.38, 24.95], [0.97, 7.18, 43.45], [1.34, 8.67, 43.02], [2.83, 9.24, 42.92], [0.17, 9.67, 42.35], [0.4, 11.38, 42.08], [3.99, 8.87, 41.8], [4.18, 7.17, 41.5], [1.52, 6.56, 40.87], [3.07, 11.34, 40.41], [3.49, 9.65, 40.34], [3.23, 7.18, 38.88], [3.62, 8.86, 38.81], [5.13, 9.08, 38.27], [2.5, 9.65, 37.74], [2.74, 11.34, 37.42], [1.06, 8.87, 37.17], [1.3, 7.18, 36.86], [3.93, 6.6, 36.33], [0.19, 11.35, 35.79], [0.58, 9.66, 35.71], [0.31, 7.18, 34.26], [0.7, 8.87, 34.18], [2.22, 9.08, 33.64], [4.84, 9.65, 33.11], [5.09, 11.34, 32.79], [3.41, 8.87, 32.55], [3.65, 7.18, 32.23], [1.02, 6.6, 31.7], [2.54, 11.33, 31.19], [2.93, 9.65, 31.07], [2.66, 7.17, 29.61], [3.09, 8.85, 29.55], [4.64, 9.02, 29.05], [1.98, 9.64, 28.45], [2.15, 11.34, 28.22], [0.51, 8.86, 27.85], [0.79, 7.18, 27.52], [3.39, 6.63, 27.0], [4.79, 11.14, 27.03], [5.19, 9.68, 26.5], [0.97, 12.13, 43.45], [1.34, 13.63, 43.02], [2.83, 14.2, 42.92], [0.17, 14.62, 42.35], [0.4, 1.46, 42.08], [3.99, 13.83, 41.8], [4.18, 12.13, 41.5], [1.52, 11.52, 40.87], [3.07, 1.43, 40.41], [3.49, 14.61, 40.34], [3.23, 12.13, 38.88], [3.62, 13.82, 38.81], [5.13, 14.04, 38.27], [2.5, 14.61, 37.74], [2.74, 1.43, 37.42], [1.06, 13.82, 37.17], [1.3, 12.13, 36.86], [3.93, 11.56, 36.33], [0.19, 1.43, 35.79], [0.58, 14.62, 35.71], [0.31, 12.14, 34.26], [0.7, 13.82, 34.18], [2.22, 14.04, 33.64], [4.84, 14.61, 33.11], [5.09, 1.43, 32.79], [3.41, 13.82, 32.55], [3.65, 12.13, 32.23], [1.02, 11.56, 31.7], [2.53, 1.43, 31.18], [2.9, 14.62, 31.09], [2.66, 12.13, 29.64], [3.06, 13.82, 29.59], [4.62, 14.0, 29.15], [1.98, 14.6, 28.45], [2.14, 1.44, 28.2], [0.47, 13.84, 27.95], [0.72, 12.15, 27.64], [3.31, 11.74, 27.08], [4.78, 1.23, 27.0], [5.11, 14.58, 26.58], [0.97, 2.22, 43.45], [1.34, 3.72, 43.02], [2.83, 4.29, 42.92], [0.17, 4.71, 42.35], [0.4, 6.42, 42.08], [3.99, 3.92, 41.8], [4.18, 2.22, 41.5], [1.52, 1.6, 40.87], [3.07, 6.38, 40.41], [3.49, 4.69, 40.34], [3.23, 2.22, 38.88], [3.62, 3.9, 38.81], [5.13, 4.13, 38.27], [2.5, 4.7, 37.74], [2.74, 6.39, 37.42], [1.06, 3.91, 37.17], [1.3, 2.22, 36.86], [3.93, 1.65, 36.33], [0.19, 6.39, 35.79], [0.58, 4.7, 35.71], [0.31, 2.22, 34.26], [0.7, 3.91, 34.18], [2.22, 4.13, 33.64], [4.84, 4.7, 33.11], [5.09, 6.39, 32.79], [3.41, 3.91, 32.55], [3.65, 2.22, 32.23], [1.02, 1.65, 31.7], [2.53, 6.39, 31.16], [2.91, 4.7, 31.08], [2.66, 2.21, 29.63], [3.04, 3.92, 29.56], [4.58, 4.11, 29.04], [1.96, 4.69, 28.43], [2.21, 6.39, 28.13], [0.45, 3.98, 27.87], [0.7, 2.23, 27.61], [3.28, 1.8, 27.01], [4.92, 6.29, 26.56], [0.01, 4.68, 26.43]], "relaxed_positions_A": [[2.63, 5.53, 6.95], [0.0, 3.36, 8.51], [2.62, 3.78, 8.57], [0.0, 14.63, 8.53], [2.62, 1.71, 10.2], [2.63, 5.49, 10.5], [0.0, 0.0, 12.22], [2.63, 0.0, 12.22], [0.0, 3.72, 12.22], [2.63, 5.58, 14.08], [2.63, 1.86, 14.08], [0.0, 3.72, 15.94], [2.63, 3.72, 15.94], [0.0, 0.0, 15.94], [2.63, 1.86, 17.8], [2.63, 5.58, 17.8], [0.04, 14.96, 19.58], [2.67, 14.81, 19.57], [5.25, 3.79, 19.57], [2.57, 5.58, 21.6], [2.66, 1.81, 21.53], [-0.06, 3.54, 23.42], [2.58, 3.7, 23.1], [0.06, 14.92, 23.0], [2.46, 4.12, 25.46], [2.63, 12.96, 6.95], [0.0, 10.8, 8.51], [2.62, 11.21, 8.57], [0.0, 7.2, 8.53], [2.62, 9.15, 10.2], [2.63, 12.92, 10.5], [0.0, 7.44, 12.22], [2.63, 7.44, 12.22], [0.0, 11.15, 12.22], [2.63, 13.01, 14.08], [2.63, 9.3, 14.08], [0.0, 11.15, 15.94], [2.63, 11.15, 15.94], [0.0, 7.44, 15.94], [2.63, 9.3, 17.8], [2.63, 13.01, 17.8], [0.02, 7.38, 19.59], [2.65, 7.55, 19.76], [0.06, 11.08, 19.76], [2.73, 13.21, 21.47], [2.75, 9.24, 21.52], [2.44, 9.31, 25.45], [4.6, 11.85, 24.87], [4.92, 7.16, 24.02], [2.57, 13.55, 25.26], [0.77, 7.2, 43.42], [1.13, 8.7, 42.99], [2.62, 9.27, 42.89], [-0.04, 9.69, 42.32], [0.2, 11.4, 42.05], [3.78, 8.9, 41.77], [3.97, 7.2, 41.47], [1.32, 6.59, 40.84], [2.87, 11.37, 40.38], [3.28, 9.68, 40.31], [3.02, 7.2, 38.85], [3.41, 8.89, 38.78], [4.93, 9.11, 38.24], [2.29, 9.68, 37.71], [2.54, 11.37, 37.39], [0.86, 8.9, 37.14], [1.1, 7.2, 36.83], [3.72, 6.63, 36.3], [-0.02, 11.37, 35.76], [0.37, 9.69, 35.68], [0.1, 7.21, 34.23], [0.5, 8.89, 34.15], [2.02, 9.11, 33.61], [4.64, 9.68, 33.08], [4.88, 11.37, 32.76], [3.2, 8.9, 32.52], [3.45, 7.2, 32.2], [0.81, 6.63, 31.68], [2.33, 11.37, 31.12], [2.72, 9.68, 31.06], [2.47, 7.2, 29.59], [2.89, 8.9, 29.53], [4.45, 9.02, 29.11], [1.8, 9.66, 28.42], [2.0, 11.37, 28.11], [0.27, 8.96, 27.87], [0.58, 7.23, 27.53], [3.16, 6.73, 26.95], [4.73, 11.29, 26.34], [5.05, 9.65, 26.47], [0.77, 12.16, 43.42], [1.13, 13.66, 42.99], [2.62, 14.23, 42.89], [-0.04, 14.65, 42.32], [0.2, 1.49, 42.05], [3.78, 13.86, 41.77], [3.97, 12.16, 41.47], [1.32, 11.55, 40.84], [2.87, 1.46, 40.38], [3.28, 14.64, 40.31], [3.02, 12.16, 38.85], [3.41, 13.85, 38.78], [4.93, 14.07, 38.24], [2.29, 14.64, 37.71], [2.54, 1.46, 37.39], [0.86, 13.85, 37.14], [1.1, 12.16, 36.83], [3.72, 11.59, 36.3], [-0.02, 1.46, 35.76], [0.37, 14.64, 35.68], [0.1, 12.16, 34.23], [0.5, 13.85, 34.15], [2.02, 14.07, 33.61], [4.64, 14.64, 33.08], [4.88, 1.46, 32.76], [3.2, 13.85, 32.52], [3.45, 12.16, 32.2], [0.81, 11.59, 31.68], [2.33, 1.45, 31.14], [2.73, 14.64, 31.05], [2.43, 12.16, 29.6], [2.89, 13.82, 29.53], [4.46, 13.97, 29.1], [1.8, 14.63, 28.4], [1.96, 1.46, 28.17], [0.3, 13.78, 27.86], [0.61, 12.15, 27.46], [3.21, 11.62, 27.05], [4.62, 1.26, 26.97], [4.94, 14.63, 26.54], [0.77, 2.25, 43.42], [1.13, 3.74, 42.99], [2.62, 4.32, 42.89], [-0.04, 4.74, 42.32], [0.2, 6.45, 42.05], [3.78, 3.94, 41.77], [3.97, 2.24, 41.47], [1.32, 1.63, 40.84], [2.87, 6.41, 40.38], [3.28, 4.72, 40.31], [3.02, 2.25, 38.85], [3.41, 3.93, 38.78], [4.93, 4.15, 38.24], [2.29, 4.72, 37.71], [2.54, 6.41, 37.39], [0.86, 3.94, 37.14], [1.1, 2.25, 36.83], [3.72, 1.67, 36.3], [-0.02, 6.42, 35.76], [0.37, 4.73, 35.68], [0.1, 2.25, 34.23], [0.5, 3.94, 34.15], [2.02, 4.15, 33.61], [4.64, 4.72, 33.08], [4.88, 6.41, 32.76], [3.2, 3.94, 32.52], [3.45, 2.25, 32.2], [0.81, 1.67, 31.68], [2.33, 6.42, 31.13], [2.71, 4.73, 31.05], [2.46, 2.25, 29.6], [2.86, 3.95, 29.53], [4.41, 4.12, 29.05], [1.79, 4.73, 28.4], [2.0, 6.45, 28.12], [0.27, 4.02, 27.86], [0.54, 2.29, 27.57], [3.12, 1.85, 27.02], [4.72, 6.34, 26.6], [-0.21, 4.73, 26.43]], "largest_force_eV_per_A": 0.069}, "notes_on_the_results": {"warnings": ["K₃OI's bare levels, and so the dipole, are those of its partly filled plane, and may be far from a real surface's. So may the line-up, where the crystals hardly bond.", "The joined cell has rearranged, moving an atom of K in K₃OI by 3.7 Å, and another search could end elsewhere.", "The crystals have begun to react or mix, and the values include that. These atoms have lost at least half of their shortest bonds to their own crystal, and are bonded to the other: 1 K of K₃OI (from O to N) and 1 O of K₃OI (from K to Si)."]}, "run_times": ["structure search with the learned potential PET-MAD and D3 (170 atoms): 524 s on 16 vCPUs (AMD EPYC).", "r²SCAN+rVV10 potentials and edges of a bulk crystal in our DFT code, 2 runs (5 to 10 atoms): 9 to 12 s each on 16 vCPUs (AMD EPYC).", "HSE06 band edges of a bulk crystal in our DFT code, 2 runs (5 to 10 atoms): 7 to 16 s each on 16 vCPUs (AMD EPYC, Intel Xeon).", "r²SCAN+rVV10 relaxation of a slab in our DFT code (170 atoms): 2,503 s on 16 vCPUs (Intel Xeon).", "r²SCAN+rVV10 single point of a slab in our DFT code, 3 runs (50 to 170 atoms): 27 to 176 s each on 16 vCPUs (AMD EPYC, Intel Xeon).", "r²SCAN+rVV10 relaxation of a slab in our DFT code, 2 runs (50 to 120 atoms): 79 to 117 s each on 16 vCPUs (AMD EPYC)."]}